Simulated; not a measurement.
{"series": "Paramagnetic pairs with a vacancy of Al in θ-Al₂O₃, at the charge 0", "what_changes": "its partner (a small v is a vacancy)", "about": "These values are gathered from the members' own records, and the series may have further members that aren't given here. A pair of members is compared in the methods that have both. The methods disagree on it if two put it in opposite orders, each by more than any stated margin, and it's otherwise too close to tell if one is within that margin. Signs are counted likewise. A percentage is null where the mean size is within the margin. Agreement between methods doesn't show that they're right.", "quantities": [{"quantity": "the principal hyperfine coupling of ²⁷Al, for the shell and along the axis where it's largest in HSE06, in MHz", "methods_and_checks": ["These are calculated by DFT in VASP, in HSE06, a dielectric-dependent PBE0, r²SCAN and PBEsol, all at HSE06's static structure, with no spin–orbit coupling. Even in the hybrids, a small isotropic part can be off by tens of per cent or more for that reason, as each record's tests on radicals show. Each cell has one k-point. For the same spin density a coupling goes as 1/S. Against measured couplings, HSE06's median error in size was 7% for nuclei other than transition-metal guests' own, which passed our check, and 39% for those, which missed it: d³ and d⁵ ions were too small, and the d⁷ and d⁸ ions of Co, Ni and Cu too large."], "members": [{"member": "H_i, S = 1", "note": "on site 1 of Al's 2 kinds (4 O at a mean 1.77 Å in the crystal)", "HSE06": -13.3, "DD-PBE0": -14.5, "r²SCAN": -11.4, "PBEsol": -10.4}, {"member": "Hf_Al, S = 1", "note": "on site 1 of Al's 2 kinds (4 O at a mean 1.77 Å in the crystal) and site 1 of Al's 2 kinds (4 O at a mean 1.77 Å in the crystal); another state is close", "HSE06": -14.4, "DD-PBE0": -15.0, "r²SCAN": -14.2, "PBEsol": -12.0}, {"member": "N_O, S = 1", "note": "on site 1 of Al's 2 kinds (4 O at a mean 1.77 Å in the crystal) and site 1 of O's 3 kinds (3 Al at a mean 1.83 Å in the crystal)", "HSE06": 26.7, "DD-PBE0": 25.3, "r²SCAN": 28.4, "PBEsol": 32.7}, {"member": "v_O, S = 1/2", "note": "on site 1 of Al's 2 kinds (4 O at a mean 1.77 Å in the crystal) and site 1 of O's 3 kinds (3 Al at a mean 1.83 Å in the crystal)", "HSE06": -26.0, "DD-PBE0": -26.3, "r²SCAN": -26.0, "PBEsol": -23.7}], "agreement": {"margin": 1.0, "all methods": {"on_each_member's_sign": {"agree": 4, "disagree": 0}, "on_each_pair's_order": {"agree": 5, "disagree": 0, "too_close_to_tell": 1}}, "DD-PBE0 against HSE06": {"on_each_member's_sign": {"agree": 4, "disagree": 0}, "on_each_pair's_order": {"agree": 5, "disagree": 0, "too_close_to_tell": 1}, "mean_difference": -0.875, "mean_absolute_difference_as_percent_of_the_mean_size": 4.4, "mean_absolute_difference_in_changes_between_members_as_percent_of_their_mean_size": 2.4}, "r²SCAN against HSE06": {"on_each_member's_sign": {"agree": 4, "disagree": 0}, "on_each_pair's_order": {"agree": 6, "disagree": 0}, "mean_difference": 0.95, "mean_absolute_difference_as_percent_of_the_mean_size": 4.7, "mean_absolute_difference_in_changes_between_members_as_percent_of_their_mean_size": 4.5}, "PBEsol against HSE06": {"on_each_member's_sign": {"agree": 4, "disagree": 0}, "on_each_pair's_order": {"agree": 6, "disagree": 0}, "mean_difference": 3.4, "mean_absolute_difference_as_percent_of_the_mean_size": 16.9, "mean_absolute_difference_in_changes_between_members_as_percent_of_their_mean_size": 7.3}}}, {"quantity": "the principal hyperfine coupling of ¹⁷O, for the shell and along the axis where it's largest in HSE06, in MHz", "methods_and_checks": ["These are calculated by DFT in VASP, in HSE06, a dielectric-dependent PBE0, r²SCAN and PBEsol, all at HSE06's static structure, with no spin–orbit coupling. Even in the hybrids, a small isotropic part can be off by tens of per cent or more for that reason, as each record's tests on radicals show. Each cell has one k-point. For the same spin density a coupling goes as 1/S. Against measured couplings, HSE06's median error in size was 7% for nuclei other than transition-metal guests' own, which passed our check, and 39% for those, which missed it: d³ and d⁵ ions were too small, and the d⁷ and d⁸ ions of Co, Ni and Cu too large."], "members": [{"member": "H_i, S = 1", "note": "on site 1 of Al's 2 kinds (4 O at a mean 1.77 Å in the crystal)", "HSE06": -157.0, "DD-PBE0": -161.0, "r²SCAN": -180.0, "PBEsol": -125.0}, {"member": "Hf_Al, S = 1", "note": "on site 1 of Al's 2 kinds (4 O at a mean 1.77 Å in the crystal) and site 1 of Al's 2 kinds (4 O at a mean 1.77 Å in the crystal); another state is close", "HSE06": -154.0, "DD-PBE0": -161.0, "r²SCAN": -169.0, "PBEsol": -112.0}, {"member": "N_O, S = 1", "note": "on site 1 of Al's 2 kinds (4 O at a mean 1.77 Å in the crystal) and site 1 of O's 3 kinds (3 Al at a mean 1.83 Å in the crystal)", "HSE06": -51.3, "DD-PBE0": -53.5, "r²SCAN": -62.9, "PBEsol": -42.4}, {"member": "v_O, S = 1/2", "note": "on site 1 of Al's 2 kinds (4 O at a mean 1.77 Å in the crystal) and site 1 of O's 3 kinds (3 Al at a mean 1.83 Å in the crystal)", "HSE06": -316.0, "DD-PBE0": -326.0, "r²SCAN": -358.0, "PBEsol": -242.0}], "agreement": {"margin": 1.0, "all methods": {"on_each_member's_sign": {"agree": 4, "disagree": 0}, "on_each_pair's_order": {"agree": 5, "disagree": 0, "too_close_to_tell": 1}}, "DD-PBE0 against HSE06": {"on_each_member's_sign": {"agree": 4, "disagree": 0}, "on_each_pair's_order": {"agree": 5, "disagree": 0, "too_close_to_tell": 1}, "mean_difference": -5.8, "mean_absolute_difference_as_percent_of_the_mean_size": 3.4, "mean_absolute_difference_in_changes_between_members_as_percent_of_their_mean_size": 3.3}, "r²SCAN against HSE06": {"on_each_member's_sign": {"agree": 4, "disagree": 0}, "on_each_pair's_order": {"agree": 6, "disagree": 0}, "mean_difference": -22.9, "mean_absolute_difference_as_percent_of_the_mean_size": 13.5, "mean_absolute_difference_in_changes_between_members_as_percent_of_their_mean_size": 12.4}, "PBEsol against HSE06": {"on_each_member's_sign": {"agree": 4, "disagree": 0}, "on_each_pair's_order": {"agree": 6, "disagree": 0}, "mean_difference": 39.2, "mean_absolute_difference_as_percent_of_the_mean_size": 23.1, "mean_absolute_difference_in_changes_between_members_as_percent_of_their_mean_size": 25.8}}}]}